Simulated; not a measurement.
{"formula": "FrPb2Cl5", "space_group": "I4/mcm", "property": "effective masses", "method": {"name": "r²SCAN+rVV10 without spin–orbit coupling or phonons, as the bare bands' conductivity masses, averaged over each edge's carriers at 300 K", "program": "The DFT code and BoltzTraP2 26.3.1"}, "notes": ["A carrier's mass is the harmonic mean over directions.", "The distance to the next band is the least at one k-point, among the states within 0.1 eV of the edge.", "Spin–orbit coupling on its heavy atoms can change the masses markedly.", "Coordinates of k are in the reciprocal axes of the conventional cell.", "The remaining notes are on the crystal's structure and ground state.", "Nearly all the compounds of Fr from which the hull is built are copies of like elements' compounds, so a missing competing phase is likelier than usual.", "Without spin–orbit coupling, the gap in r²SCAN+rVV10 of a halide of Tl or Pb is typically about 10% too narrow.", "With spin–orbit coupling a gap in r²SCAN+rVV10 is usually too narrow, so it needn't be nearer the real one than the gap without."], "caution": "Some of these results are doubtful; see the notes after them.", "values": {"electron_mass_mₑ": 0.79, "electron_masses_by_direction_mₑ": {"in the ab plane": 0.55, "along c": 7.6}, "electron_density_of_states_mass_mₑ": 1.7, "effective_density_of_conduction_states_at_300_K_per_cm3": 5.4e+19, "conduction_bottom_at": "zone-boundary point k = (0, 0, 1)", "distance_to_the_next_conduction_band_eV": 0.0, "hole_mass_mₑ": 3.1, "hole_masses_by_direction_mₑ": {"in the ab plane": 2.3, "along c": 12}, "hole_density_of_states_mass_mₑ": 11, "effective_density_of_valence_states_at_300_K_per_cm3": 8.6e+20, "valence_top_at": "near k = (0.55, 0, 0.04)", "distance_to_the_next_valence_band_eV": 0.0}, "structure": {"cell": {"a": 8.1, "c": 14.893}, "sites": [["Fr", "4a", 0, 0, 0.25], ["Pb", "8h", 0.166, 0.666, 0], ["Cl", "4c", 0, 0, 0], ["Cl", "16l", 0.153, 0.653, 0.3761]], "relaxed_in": "r²SCAN+rVV10", "starting_structure": "a guess, made by putting other elements into another crystal's structure, with its cell estimated from like compounds, by learned potentials and a fit to DFT's volumes"}, "ground_state": {"method": "r²SCAN+rVV10", "program": "dft", "energy_above_hull_meV_per_atom": 0, "magnetic_order": "none"}, "notes_on_the_results": {"on_the_method": {"known_error": "We have no test on bands as narrow as its holes', whose masses depend strongly on the functional, and whose real carriers often hop as small polarons."}}, "run_times": {"this_property": ["r²SCAN+rVV10 single point with band energies, 6 runs (16 atoms, 16 k-points): from 15 s (bands at 124 k-points) to 80 s (bands at 320 k-points) on 16 vCPUs, summing to 4.1 min.", "r²SCAN+rVV10 single point with band energies (16 atoms, 16 k-points, bands at 2 k-points): 39 s on 4 vCPUs (Intel Xeon).", "BoltzTraP2, band interpolation and Boltzmann transport (16 atoms, 7 bands, 438 irreducible k-points): 9 s on 4 vCPUs (Intel Xeon).", "Together these used 69 vCPU-minutes."]}}